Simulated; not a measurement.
{"formula": "Sr2CuN", "space_group": "Cmcm", "property": "plasma frequency and Fermi velocity", "method": {"name": "r²SCAN", "program": "The DFT code and BoltzTraP2 26.3.1", "known_error": "In our tests on 28 metals, its plasma frequencies missed the measured ones by 13% in the median and were mostly too high, most of all in the magnets Fe and FeSn, at 1.7 and 2.6 times the measured."}, "caution": "Some of these results are doubtful; see the notes after them.", "structure": {"cell": {"a": 3.799, "b": 19.1, "c": 5.099}, "sites": [["Sr", "4c", 0, 0.0999, 0.25], ["Sr", "4c", 0, 0.2853, 0.25], ["Cu", "4c", 0, 0.4728, 0.25], ["N", "4c", 0, 0.6907, 0.25]], "relaxed_in": "r²SCAN", "starting_structure": "a guess, made by putting other elements into a known structure and scaling its cell"}, "values": {"plasma_frequency_eV": null, "rms_fermi_velocity_1e5_m_per_s": null, "resistivity_times_mean_free_path_1e-16_ohm_m2": null}, "ground_state": {"method": "r²SCAN", "program": "dft", "energy_above_hull_meV_per_atom": 165, "magnetic_order": "none"}, "notes_on_the_results": {"notes": ["The sums over the Fermi surface are at 300 K, without spin–orbit coupling. The plasma frequency is Drude's, unscreened. All electrons are taken to have one mean free path λ, which isn't calculated. Correlations that make electrons heavier are left out. The figures below failed a check, so they are only a guide, and aren't given as values.", "The plasma frequency is 1.86 eV along c, 1.78 along a and 0.31 along b, with a root mean square of 1.50. The root-mean-square velocity is 4.35 × 10⁵ m/s. On their own k-mesh, these sums have 0.10 states per eV and atom at the Fermi level.", "The resistivity times λ is 68.9 × 10⁻¹⁶ Ω m² along a, 73.6 along c and 1400 along b, with a harmonic mean of 104. A product of over 999 isn't given as a value, since it is only rough, and the k-mesh's noise can make it far too low.", "These figures aren't quite converged: between the two densest k-meshes that were used, the lowest, the middle and the highest plasma frequency differ by 0.00, 0.09 and 0.06 eV, and their root mean square by 4%.", "These figures fail our check of the slopes at some points, where the interpolated ones are about 7% too shallow.", "The remaining notes are on the crystal's structure and ground state.", "The ground state's bands, in r²SCAN, touch or overlap only slightly, and that functional can close a real gap."]}, "run_times": {"this_property": ["r²SCAN single point with band energies (8 atoms, 288 k-points, bands at 81 k-points): 15 s on 4 vCPUs (AMD EPYC).", "r²SCAN single point with band energies, 16 runs (8 atoms, 288 k-points): from 11 s (bands at 320 k-points) to 36 s (bands at 1,640 k-points) on 16 vCPUs (AMD EPYC), summing to 5.5 min.", "BoltzTraP2, band interpolation and Boltzmann transport, 4 runs (8 atoms, 3 bands): from 4 s (81 irreducible k-points) to 9 s (1,269 irreducible k-points) on 4 vCPUs (AMD EPYC), summing to 21 s.", "BoltzTraP2, band interpolation and Boltzmann transport, 2 runs (8 atoms, 3 bands): 40 s (3,471 irreducible k-points) and 5.8 min (9,839 irreducible k-points) on 32 vCPUs (AMD EPYC).", "Together these used 5.0 vCPU-hours."]}}